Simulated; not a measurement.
{"property": "cleavage", "host": "BaSnO3", "host_structure": "cubic perovskite", "plane": "(1 0 0)", "series": ["The cleavage of cubic perovskite BaSnO3", "The cleavage of cubic perovskite crystals on (1 0 0)"], "definition": "The work of separation is the energy to part the crystal at a cut, per unit area, and so is the sum of the two new faces' energies. The rigid one moves the two sides apart with no atom relaxed, and the traction is its slope with the opening. The cut is the one with the lowest relaxed work that was found in the plane's own cell, and the lowest work also counts any wider cell that was searched. Griffith's toughness is the stress intensity at which a sharp mode-I crack on this plane releases the lowest work, by anisotropic elasticity in plane strain. It is given as a range over the directions of the crack's front. It leaves out lattice trapping and plastic flow, so a ductile metal's real toughness is far higher. The z axis is the plane's normal, so a slab's upper face is (1 0 0).", "method": "r²SCAN in VASP 6.6.1 (a patched build), on 20 atoms that are 16.5 Å thick, in a cell of 4.13 × 4.13 Å, with about 12.5 Å of vacuum once they're apart. The learned potential PET-MAD ranked 4 cuts of the plane's own cell, and searched the lowest for other forms, in 64 relaxations from shakes and bursts of heat. It searched 2 doubled cells and the 2×2 one likewise, for reconstructions and stepped cuts, in 1428 more. r²SCAN then relaxed the starts that are listed, and every value and structure here is DFT's. No atom was added or removed, and a reconstruction of a longer period would be missed. Forms in which N or O pairs as in a molecule were left out, where there was any other. Proposed forms in which a layer peels off were left out, since in a metastable crystal they begin another phase. So were clean faces on which the search's heat or hard shakes had put an atom on another element's site, or sunk one metal below another, which takes diffusion. The slab's middle, with 5 of its atoms, was held as in the crystal. The rest was relaxed on 16 k-points, and the energy is on 32 k-points, with Gaussian smearing of 0.07 eV and, where its faces differ, a dipole correction. A relaxation had that only if the slab has a gap and its two vacuum levels differ by over 1 eV. The closed cell has the same points in the plane, and its cut was opened by lengthening its third vector. All values are from plane waves to 600 eV and the PAW datasets Ba_sv_GW, Sn_d_GW and O_GW_new. Stresses were corrected for the basis's Pulay stress. Moments, parallel on each face, were tried on the atoms that lose bonds, in the rigid cut and in any low slab with a gap under 0.6 eV. A magnetic state is given if it's over 4 meV lower, so where moments are just setting in, a traction can be too high by a few per cent of the peak. PBEsol and r²SCAN+rVV10 repeated the key energies, and the traction at r²SCAN's peak, as single points on its structures, strained to their own lattices, but for r²SCAN+rVV10, which is on r²SCAN's. HSE06 repeated the relaxed work on the unstrained structures and 16 k-points, with r²SCAN's change to the finer mesh added. The other functionals had the starting moments of r²SCAN's magnetic states, and tried no others. Bader's charges are from critic2. Neighbours are listed out to 2.52 Å, or to 1.22 times the nearest one's distance if that is more, and gaps are those on the k-mesh. There is no spin–orbit coupling, zero-point motion or temperature.", "known_errors": "On the cases calculated so far, the main method missed its check against published measurements, most of them taken from abstracts or at second hand: Griffith's toughness was off by 31% (0.18 MPa√m) at the median of 37 measured planes of brittle crystals, and too low in 25, and the order was right in 92% of the pairs whose measurements differ by over 30%. The plane of lowest toughness was one that is seen to cleave most readily in 36 of 47 crystals. In a sample of planes, a finer k-mesh or a thicker slab moved the work by under 1%, but by 3% where a face reconstructs deeply. Single points in a second code, our DFT code, on the same structures gave most works within 2%, and all within about 4%. With dispersion a slab still attracts its images: twice the vacuum raised such functionals' works by up to 0.013 J/m², which is 3% of a layered crystal's. A harder search of the wider cells was then added wherever a wider form competes, except in metallic elements, but such a plane may have a still lower one. The traction is that of the cut of the lowest rigid work, and on the learned potential another cut's peak is over 10% lower in 4% of planes.", "doubts": ["The cut's two faces differ, and charge or a field can pass between them through so thin a slab. The work may then depend on its thickness."], "rigid_work_of_separation_J_per_m2": {"r2SCAN": 2.5, "PBEsol": 2.32, "r2SCAN+rVV10": 2.92}, "relaxed_work_of_separation_J_per_m2": {"r2SCAN": 2.41, "PBEsol": 2.21, "r2SCAN+rVV10": 2.81, "HSE06": 2.24}, "agreement_on_the_lowest_work": "The methods span 0.6 J/m², or 25% of their mean size.", "peak_traction_GPa": {"r2SCAN": 18.7, "PBEsol": 18.0, "r2SCAN+rVV10": 20.2}, "agreement_on_the_traction": "The methods span 2.2 GPa, or 12% of their mean size.", "opening_at_the_peak_r2SCAN_ang": 0.41, "Griffith_toughness_r2SCAN_MPa_sqrt_m": [0.8, 0.8], "stiffness_along_the_normal_r2SCAN_GPa": 292, "cut": {"bonds_broken_in_the_cell": "1 Sn–O of 2.07 Å, 4 Ba–O of 2.92 Å", "outermost_atoms": "1 Ba + 1 O on the upper face and 1 Sn + 2 O on the lower", "gap_between_its_atomic_planes_ang": 2.07, "bonds_broken_per_nm2": 29.3, "rigid_work_per_broken_bond_r2SCAN_eV": 0.53}, "perfect_crystal_r2SCAN": {"space_group": "Pm-3m (221)", "conventional_cell_to_which_the_indices_refer": {"a_ang": 4.133}, "gap_eV": 1.52, "atoms": [{"element": "Sn", "neighbours_ang": "6 O at 2.067", "bader_charge_e": 2.57}, {"element": "O", "neighbours_ang": "2 Sn at 2.067", "bader_charge_e": -1.38}, {"element": "Ba", "neighbours_ang": "12 O at 2.922", "bader_charge_e": 1.58}]}, "rigid_opening_r2SCAN": {"columns": ["opening_ang", "energy_J_per_m2", "traction_GPa", "gap_eV"], "rows": ["0 | 0.0 | 0.02 | 1.51", "0.15 | 0.109 | 12.9 | 1.37", "0.3 | 0.346 | 18.0 | 1.2", "0.41 | 0.55 | 18.7 | 1.07", "0.45 | 0.625 | 18.6 | 1.01", "0.6 | 0.9 | 17.8 | 0.8", "0.8 | 1.229 | 15.1 | 0.52", "1.05 | 1.564 | 11.6 | 0.23", "1.4 | 1.896 | 7.49 | 0.0", "1.9 | 2.17 | 3.97 | 0.0", "2.6 | 2.345 | 1.6 | 0.0", "3.6 | 2.428 | 0.33 | 0.0", "apart | 2.501 | – | 0.36"]}, "starts_on_the_coarser_mesh_r2SCAN": [{"start": "the rigid cut", "work_J_per_m2": 2.41, "ended": "as the one given"}, {"start": "a shake of the best", "work_J_per_m2": 2.41}], "relaxed_slab_r2SCAN": {"slab_gap_eV": 0.54, "ionisation_energy_of_the_highest_filled_level_which_may_be_a_surface_state_eV": {"upper_face": 3.72, "lower_face": 5.68}, "outermost_atoms_of_the_upper_face": [{"element": "O", "depth_ang": 0.0, "moved_outwards_ang": -0.02, "moved_sideways_ang": 0.0, "neighbours_ang": "1 Sn at 2.037", "bader_charge_e": -1.41}, {"element": "Ba", "depth_ang": 0.13, "moved_outwards_ang": -0.14, "moved_sideways_ang": 0.0, "neighbours_ang": "4 O at 2.832, 4 O at 2.925", "bader_charge_e": 1.57}, {"element": "Sn", "depth_ang": 2.04, "moved_outwards_ang": 0.01, "moved_sideways_ang": 0.0, "neighbours_ang": "1 O at 2.037, 4 O at 2.067, 1 O at 2.083", "bader_charge_e": 2.53}, {"element": "O", "depth_ang": 2.06, "moved_outwards_ang": -0.01, "moved_sideways_ang": 0.0, "neighbours_ang": "2 Sn at 2.067", "bader_charge_e": -1.39}], "outermost_atoms_of_the_lower_face": [{"element": "O", "depth_ang": 0.0, "moved_outwards_ang": -0.03, "moved_sideways_ang": 0.0, "neighbours_ang": "2 Sn at 2.067", "bader_charge_e": -1.28}, {"element": "Sn", "depth_ang": 0.01, "moved_outwards_ang": -0.05, "moved_sideways_ang": 0.0, "neighbours_ang": "1 O at 2.023, 4 O at 2.067", "bader_charge_e": 2.45}, {"element": "Ba", "depth_ang": 1.99, "moved_outwards_ang": 0.04, "moved_sideways_ang": 0.0, "neighbours_ang": "4 O at 2.868, 4 O at 2.923, 4 O at 2.955", "bader_charge_e": 1.58}, {"element": "O", "depth_ang": 2.04, "moved_outwards_ang": 0.0, "moved_sideways_ang": 0.0, "neighbours_ang": "1 Sn at 2.023, 1 Sn at 2.069", "bader_charge_e": -1.37}], "structure": {"cell_ang": [[4.133, 0.0, 0.0], [0.0, 4.133, 0.0], [0.0, 0.0, 27.0]], "atoms_ang": ["Sn -2.067 -2.067 6.297", "O -2.067 0.000 6.282", "O 0.000 -2.067 6.282", "Ba 0.000 0.000 8.271", "O -2.067 -2.067 8.320", "Sn -2.067 -2.067 10.389", "O -2.067 0.000 10.384", "O 0.000 -2.067 10.384", "Ba 0.000 0.000 12.450", "O -2.067 -2.067 12.450", "Sn -2.067 -2.067 14.516", "O -2.067 0.000 14.516", "O 0.000 -2.067 14.516", "Ba 0.000 0.000 16.558", "O -2.067 -2.067 16.580", "Sn -2.067 -2.067 18.662", "O -2.067 0.000 18.635", "O 0.000 -2.067 18.635", "Ba 0.000 0.000 20.572", "O -2.067 -2.067 20.700"]}}, "run_times": ["r²SCAN relaxation of the crystal, in VASP (5 atoms): 155 s on 16 vCPUs (Intel Xeon).", "a search of cuts and their faces on the learned potential PET-MAD (20 atoms): 178 s on 16 vCPUs (Intel Xeon).", "r²SCAN relaxation of a slab, in VASP, 2 runs (20 atoms): 703 to 990 s each on 16 vCPUs (AMD EPYC).", "r²SCAN trial of moments, in VASP (20 atoms): 1,173 s on 16 vCPUs (AMD EPYC).", "r²SCAN relaxation of a slab, from a shake, in VASP (20 atoms): 1,221 s on 16 vCPUs (Intel Xeon).", "r²SCAN single point of the closed cell, in VASP, 2 runs (20 atoms): 96 to 145 s each on 16 vCPUs (AMD EPYC, Intel Xeon).", "r²SCAN single point of a slab, in VASP, 4 runs (20 atoms): 314 to 872 s each on 16 vCPUs (AMD EPYC, Intel Xeon).", "r²SCAN single point of a partly opened cut, in VASP, 11 runs (20 atoms): 154 to 307 s each on 16 vCPUs (AMD EPYC, Intel Xeon).", "PBEsol relaxation of the crystal, in VASP (5 atoms): 21 s on 16 vCPUs (AMD EPYC).", "PBEsol single point of the closed cell, in VASP (20 atoms): 131 s on 16 vCPUs (Intel Xeon).", "PBEsol single point of a slab, in VASP, 2 runs (20 atoms): 157 to 233 s each on 16 vCPUs (AMD EPYC).", "PBEsol single point of a partly opened cut, in VASP (20 atoms): 112 s on 16 vCPUs (AMD EPYC).", "r²SCAN+rVV10 single point of the closed cell, in VASP (20 atoms): 196 s on 16 vCPUs (AMD EPYC).", "r²SCAN+rVV10 single point of a slab, in VASP, 2 runs (20 atoms): 301 to 375 s each on 16 vCPUs (AMD EPYC).", "r²SCAN+rVV10 single point of a partly opened cut, in VASP (20 atoms): 217 s on 16 vCPUs (AMD EPYC).", "HSE06 single point of the closed cell, in VASP (20 atoms): 3,001 s on 32 vCPUs (AMD EPYC).", "HSE06 single point of a slab, in VASP (20 atoms): 2,973 s on 32 vCPUs (Intel Xeon).", "a search of faces in a wider cell on the learned potential PET-MAD, 3 runs (40 to 80 atoms): 1,246 to 5,098 s each on 16 vCPUs (AMD EPYC).", "r²SCAN phonons and stiffness of the unstrained crystal, in VASP (20 atoms): 426 s on 32 vCPUs (AMD EPYC)."]}